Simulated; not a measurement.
{"property": "wetting of a surface by a metal: the energies of its first pseudomorphic layers", "metal": "Mo", "substrate": "bare θ-TaN(0001), ending in Ta", "series": ["Whole layers on bare θ-TaN(0001), ending in Ta, by the metal", "Whole layers of Mo, by the substrate"], "slab": "The slab was cut from the bulk crystal, with 7 atomic layers, and Ta outermost on both sides. The lowest 3 are held at the bulk's places. Its cell has 7 atoms. θ-TaN has the structure of WC, and isn't the usual hexagonal phase, ε. Barrier films are mostly cubic or amorphous.", "method": "Plane-wave PAW DFT, with a dipole correction, a 16×16 k-mesh and 0.15 eV of Gaussian smearing, from which the energies are extrapolated to none. r²SCAN+rVV10 (cutoff 510 eV) chose the structures. PBEsol (510 eV), rev-vdW-DF2 (510 eV) and RPBE (510 eV) relaxed those again wherever they give a value, with no wider search. All are on r²SCAN+rVV10's lattice. In the DFT code each final energy had a search for lower electronic states with collinear spins, which doesn't try every magnetic order. There is no spin–orbit, zero-point or thermal term, and no vibrations were calculated. The free atom is in each method's lowest state, which needn't be the real atom's.", "search": "Each layer has one atom in the face's smallest cell. It was relaxed from several symmetric places on each of the lowest stacks so far. Each method then relaxed the best again from a shifted start with no symmetry, while the other places may be saddles. The face's smallest cell allows nothing with a longer period, such as a slightly denser or looser layer, a dislocation, a ripple, or an alloy or antiferromagnetic order within a layer, any of which could lie lower. The clean face is unreconstructed too, which favours wetting where the real one reconstructs.", "definitions": "A layer's energy is the best stack's with it less the best without it, for each atom, over the unstrained bulk metal. If the first is negative, a whole layer is lower than large islands on this bare surface, so the metal wets it in equilibrium. If it's positive, this pseudomorphic layer alone doesn't wet.", "known_errors": "This method missed our own mark against measurements. In r²SCAN+rVV10 the first layer's sign gave the observed growth in 29 of 35 pairs, and wrongly said 'wets' in 1 and 'does not wet' in 5, while guessing that metals alone are wetted gets 29. Most of the latter misses are cobalt's. Real growth needn't be in equilibrium, and no nitride or carbide was among those pairs. On twelve of their own faces, metals' layers, which should be zero, were within 0.04 eV of it (about 1% of their cohesive energies). The smallest cell can hold a layer that isn't stable. ", "doubts": ["Some of these results are doubtful; see the notes after them."], "layers'_energies_over_the_bulk_metal_eV": {"layer 1": {"r²SCAN+rVV10": 0.2, "PBEsol": 0.25, "rev-vdW-DF2": 0.22, "RPBE": 0.18}, "layer 2": {"r²SCAN+rVV10": 0.16, "PBEsol": 0.13, "rev-vdW-DF2": 0.14, "RPBE": 0.14}, "layer 3": {"r²SCAN+rVV10": 0.34, "PBEsol": 0.34, "rev-vdW-DF2": 0.32, "RPBE": 0.3}}, "agreement_on_the_sign": {"layer 1": "all 4 methods agree", "layer 2": "all 4 methods agree", "layer 3": "all 4 methods agree"}, "first_layer's_change_of_the_surface_energy_J_per_m2": {"r²SCAN+rVV10": 0.43, "PBEsol": 0.53, "rev-vdW-DF2": 0.47, "RPBE": 0.4}, "first_layer's_binding_against_free_atoms_eV": {"r²SCAN+rVV10": 5.79, "PBEsol": 6.87, "rev-vdW-DF2": 6.54, "RPBE": 5.47}, "free_atom's_unpaired_electrons": {"r²SCAN+rVV10": 6.0, "PBEsol": 6.0, "rev-vdW-DF2": 6.0, "RPBE": 6.0}, "bulk_metal_cohesive_energy_eV": {"r²SCAN+rVV10": 5.99, "PBEsol": 7.12, "rev-vdW-DF2": 6.76, "RPBE": 5.65}, "in_r²SCAN+rVV10": {"surface_cell_ang": [[2.537, -1.465], [0.0, 2.93]], "bulk_metal": "bcc, with a = 3.143 Å", "principal_strains_of_the_layers_percent": {"against its own bcc (110)": [14.2, -6.8], "against fcc (111) at the same volume per atom": [4.6, 4.6]}, "clean_slab": {"work_function_eV": 5.23}, "with 1 layer": {"neighbours_beneath_from_the_first_layer_up": ["2 Ta at 2.60 Å"], "top_layer's_other_places_over_this_one_eV": {"1 Ta at 2.59 Å": 0.16, "3 Ta at 2.95 Å, and straight above N at a depth of 3.87 Å": 0.28, "1 Ta at 2.59 Å, and straight above Ta at a depth of 2.59 Å": 1.26}, "bader_charges_from_the_first_layer_up_e": [-0.26], "Hirshfeld_moments_from_the_first_layer_up_muB": [0.0], "top_layer's_d_band_centre_within_-10_to_8_eV_of_the_Fermi_level_eV": 0.15, "work_function_eV": 4.53, "atoms_ang": ["Ta 0.000 0.000 2.000", "N 0.846 1.465 3.440", "Ta 0.000 0.000 4.880", "N 0.846 1.465 6.321", "Ta -0.001 0.001 7.766", "N 0.845 1.466 9.177", "Ta 0.024 -0.041 10.667", "Mo 1.304 -2.259 12.819"]}, "with 2 layers": {"neighbours_beneath_from_the_first_layer_up": ["2 Ta at 2.76 Å", "2 Mo at 2.48 Å, and straight above Ta at a depth of 4.33 Å"], "bader_charges_from_the_first_layer_up_e": [-0.08, -0.06], "Hirshfeld_moments_from_the_first_layer_up_muB": [0.0, 0.0], "top_layer's_d_band_centre_within_-10_to_8_eV_of_the_Fermi_level_eV": -0.19, "work_function_eV": 4.4, "atoms_ang": ["Ta 0.000 0.000 2.000", "N 0.846 1.465 3.440", "Ta 0.000 0.000 4.880", "N 0.846 1.465 6.325", "Ta -0.002 0.003 7.766", "N 0.843 1.469 9.188", "Ta 0.005 -0.009 10.653", "Mo 1.246 -2.160 12.986", "Mo 2.497 -4.325 14.985"]}, "with 3 layers": {"neighbours_beneath_from_the_first_layer_up": ["2 Ta at 2.72 Å", "2 Mo at 2.65 Å, and straight above Ta at a depth of 4.50 Å", "2 Mo at 2.49 Å, and straight above Mo at a depth of 4.22 Å"], "bader_charges_from_the_first_layer_up_e": [-0.14, 0.04, -0.06], "Hirshfeld_moments_from_the_first_layer_up_muB": [0.0, 0.0, 0.0], "top_layer's_d_band_centre_within_-10_to_8_eV_of_the_Fermi_level_eV": -0.16, "work_function_eV": 4.41, "atoms_ang": ["Ta 0.000 0.000 2.000", "N 0.846 1.465 3.440", "Ta 0.000 0.000 4.880", "N 0.846 1.465 6.322", "Ta -0.002 0.003 7.766", "N 0.845 1.466 9.184", "Ta 0.006 -0.010 10.655", "Mo 1.268 -2.196 12.947", "Mo 2.528 -4.379 15.152", "Mo 3.794 -6.572 17.168"]}}, "notes_on_the_results": {"doubts": ["The clean slab is magnetic in r²SCAN+rVV10, which may be an artefact, and the energies there include whatever of that magnetism the metal quenches."]}, "run_times": ["r²SCAN+rVV10 relaxation of a clean slab (7 atoms): 147 s on 16 vCPUs (AMD EPYC).", "r²SCAN+rVV10 relaxation of whole layers, with the search for lower states, in the DFT code, 45 runs (8 to 10 atoms): 125 to 3,021 s each on 8 vCPUs (AMD EPYC, Intel Xeon).", "r²SCAN+rVV10 relaxation of whole layers from a shifted start, with no symmetry, in the DFT code, 3 runs (8 to 10 atoms): 156 to 243 s each on 8 vCPUs (AMD EPYC).", "PBEsol relaxation of a clean slab (7 atoms): 6 s on 16 vCPUs (AMD EPYC).", "PBEsol relaxation of whole layers, with the search for lower states, in the DFT code, 3 runs (8 to 10 atoms): 115 to 139 s each on 8 vCPUs (AMD EPYC).", "PBEsol relaxation of whole layers from a shifted start, with no symmetry, in the DFT code, 3 runs (8 to 10 atoms): 33 to 41 s each on 8 vCPUs (AMD EPYC).", "rev-vdW-DF2 relaxation of a clean slab (7 atoms): 6 s on 16 vCPUs (AMD EPYC).", "rev-vdW-DF2 relaxation of whole layers, with the search for lower states, in the DFT code, 3 runs (8 to 10 atoms): 109 to 142 s each on 8 vCPUs (AMD EPYC).", "rev-vdW-DF2 relaxation of whole layers from a shifted start, with no symmetry, in the DFT code, 3 runs (8 to 10 atoms): 37 to 43 s each on 8 vCPUs (AMD EPYC).", "RPBE relaxation of a clean slab (7 atoms): 6 s on 16 vCPUs (AMD EPYC).", "RPBE relaxation of whole layers, with the search for lower states, in the DFT code, 3 runs (8 to 10 atoms): 123 to 158 s each on 8 vCPUs (AMD EPYC).", "RPBE relaxation of whole layers from a shifted start, with no symmetry, in the DFT code, 3 runs (8 to 10 atoms): 33 to 64 s each on 8 vCPUs (AMD EPYC).", "r²SCAN+rVV10 single point of a clean slab, with the search for lower states, in the DFT code (7 atoms): 146 s on 16 vCPUs (AMD EPYC).", "r²SCAN+rVV10 states of a free atom in the DFT code (1 atoms): 32 s on 8 vCPUs (AMD EPYC).", "r²SCAN+rVV10 relaxation of a bulk metal in the DFT code (1 atoms): 11 s on 8 vCPUs (AMD EPYC).", "PBEsol single point of a clean slab, with the search for lower states, in the DFT code (7 atoms): 39 s on 16 vCPUs (AMD EPYC).", "PBEsol states of a free atom in the DFT code (1 atoms): 13 s on 8 vCPUs (AMD EPYC).", "PBEsol relaxation of a bulk metal in the DFT code (1 atoms): 8 s on 8 vCPUs (AMD EPYC).", "rev-vdW-DF2 single point of a clean slab, with the search for lower states, in the DFT code (7 atoms): 39 s on 16 vCPUs (AMD EPYC).", "rev-vdW-DF2 states of a free atom in the DFT code (1 atoms): 24 s on 8 vCPUs (AMD EPYC).", "rev-vdW-DF2 relaxation of a bulk metal in the DFT code (1 atoms): 8 s on 8 vCPUs (AMD EPYC).", "RPBE single point of a clean slab, with the search for lower states, in the DFT code (7 atoms): 40 s on 16 vCPUs (AMD EPYC).", "RPBE states of a free atom in the DFT code (1 atoms): 12 s on 8 vCPUs (AMD EPYC).", "RPBE relaxation of a bulk metal in the DFT code (1 atoms): 7 s on 8 vCPUs (AMD EPYC)."]}